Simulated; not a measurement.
{"material": "Ia-3 La₂O₃(110) on Pm-3m BaSnO₃(110)", "family": "junctions of semiconductors and insulators", "design": {"substrate": "BaSnO3", "film": "La2O3 Ia-3", "fit": 1}, "method": "One abrupt interface between two stoichiometric slabs in vacuum, at 0 K, with the film strained to the substrate. Indices are on the axes of each space group's standard setting. Each crystal was relaxed beforehand in r²SCAN+rVV10 in VASP. The learned potential PET-MAD ranked its faces and endings, and with D3 chose the arrangement, and but for magnetic metals and some other magnets set the film's thinning and inner displacements and each slab's far face, which DFT holds as they are. r²SCAN+rVV10 in our DFT code (PAW, 480 eV, dipole correction) relaxed up to 6 Å on each side of the interface, and the same atoms of each slab alone, for up to three pairs of endings. The values are those of the pair with the highest work of separation less the cost of its two cuts, which is the potential's less what the bare slabs gain in DFT. Band edges are those of the unstrained bulk crystals in HSE06, plus any spin–orbit shift from r²SCAN in VASP, lined up by the atoms' potentials in each slab's middle, and followed to the interface along any field there.", "check_against_measurements": {"summary": "The valence offsets were compared with published measurements on 103 pairs, whatever face was measured, and the conduction offsets on 40, many of them derived from measured gaps. They were 0.91 and 0.93 eV off (root mean square). Half of the valence offsets were within 0.38 eV, but 19 missed by over 1 eV, and the worst by 3.9 eV. Sorted afterwards, those with a face that is said to be made neutral by a partly filled plane, or with a warning of a field, did no better than predicting no change, and those with a gap of over 6 eV were about 1.2 eV off. The work and the dipole are unchecked. About a fifth of the library was added after this comparison: most of its magnets, ordered alloys and semimetals, every crystal of over 24 atoms, and those with Pr, Nd or a noble gas.", "properties": {"valence offset": {"bar": "missed, with a mean error in a change of 0.92 eV, against a bar of 0.35 and 1.76 for predicting no change", "least_change_taken_as_resolved": "0.95 eV"}, "conduction offset": {"bar": "missed, with a mean error in a change of 0.70 eV, against a bar of 0.35 and 1.42 for predicting no change", "least_change_taken_as_resolved": "0.95 eV"}}}, "warnings": ["Only those faces of La₂O₃ that have small cells were tried, so it may have one of lower energy.", "Nothing tests how far the two crystals would react in time, or whether this interface could be grown. Other faces, endings or oxygen contents can give very different values."], "caution": "Some of these results are doubtful; see the notes after them.", "substrate": {"formula": "BaSnO3", "space_group": "Pm-3m", "lattice_lengths_A": [4.123, 4.123, 4.123], "face": "(110)", "cells_in_the_ending": 1, "outer_planes_before_relaxing": "O, BaSnO at 1.5 Å, O₂ at 2.9 Å (the cut goes through a plane of O₂, and leaves it partly filled, with O)", "on_the_relaxed_bare_face": "each element's outermost atom lies at a depth of 0.0 Å for O, 1.0 Å for Ba and 1.2 Å for Sn", "hse06_gap_eV": 2.58, "r2scan_rvv10_gap_without_spin_orbit_coupling_eV": 1.63, "spin_orbit_coupling_included": true, "bare_ionisation_energy_eV": 7.59, "bare_electron_affinity_eV": 5.01}, "film": {"formula": "La2O3", "space_group": "Ia-3", "lattice_lengths_A": [11.335, 11.335, 11.335], "face": "(110)", "cells_in_the_ending": 1, "outer_planes_before_relaxing": "LaO₃, La₃O₃ at 0.4 Å, La₃O₄ at 2.2 Å, LaO₂ at 2.5 Å", "on_the_relaxed_bare_face": "each element's outermost atom lies at a depth of 0.0 Å for O and 0.1 Å for La", "note": "The lattice lengths are the unstrained crystal's, and the bare levels the strained film's.", "hse06_gap_eV": 4.91, "r2scan_rvv10_gap_without_spin_orbit_coupling_eV": 3.78, "spin_orbit_coupling_included": true, "bare_ionisation_energy_eV": 5.27, "bare_electron_affinity_eV": 0.36}, "fit": "1 cell of La₂O₃(110) on 4 of BaSnO₃(110), with [1-11] along [1-12], in 96.2 Å² and 240 atoms; the film is strained by +2.9% and +2.9% in the plane and −2.6% along its normal", "values": {"valence_offset_eV": 1.28, "conduction_offset_eV": 3.61, "work_of_separation_J_per_m2": 1.08, "shortest_distance_across_A": 2.4, "interface_dipole_eV": -1.04, "alignment": "staggered (type II), with the lower conduction edge in BaSnO₃ and the higher valence edge in La₂O₃"}, "standard_errors": {"work_of_separation_J_per_m2": 0.01, "valence_offset_eV": 0.06, "conduction_offset_eV": 0.06, "interface_dipole_eV": 0.12, "shortest_distance_across_A": 0.03}, "definitions": {"valence_offset_eV": "The film's valence edge less the substrate's.", "conduction_offset_eV": "The film's conduction edge less the substrate's.", "work_of_separation_J_per_m2": "The energy to part the interface into two relaxed slabs, with the film still strained.", "shortest_distance_across_A": "The shortest distance between an atom of the substrate and one of the film.", "interface_dipole_eV": "How far joining raises the film's levels against the substrate's, from where a common vacuum level puts them.", "standard_errors": "Rough allowances for tied endings, a field in a slab, charge in r²SCAN's bands or a semimetal's gap on the k-mesh. They aren't statistical, and leave out the method's own error."}, "search": ["the learned potential PET-MAD, with D3's dispersion, relaxed 32 placings of 2 pairs of endings, and has a work of separation of 1.39 J/m² for this one", "BaSnO₃ ends, before relaxing and in one cell of its face, in O, BaSnO at 1.5 Å, O₂ at 2.9 Å (the cut goes through a plane of O₂, and leaves it partly filled, with O)", "La₂O₃ ends, before relaxing and in one cell of its face, in LaO₃, La₃O₃ at 0.4 Å, La₃O₄ at 2.2 Å, LaO₂ at 2.5 Å"], "other_endings": ["in the same DFT with La₂O₃ ending in La₃O₄, LaO₂ at 0.4 Å, LaO₃ at 2.0 Å, La₃O₃ at 2.4 Å, which ranks 0.03 J/m² behind: valence offset +1.17 eV, conduction offset +3.49 eV, dipole −1.27 eV and work of separation 1.06 J/m², with a bare ionisation energy of 5.15 eV for La₂O₃ and La–O nearest across (its joined cell's furthest atom, of Ba, moved 0.65 Å)", "another pair of endings ties with the first, in this ranking or in the potential's alone, so its values could have come first"], "bonding": "shortest distance across 2.40 Å (La–O, the film's atom first); contacts within 1.17 times their covalent radii and 0.7 Å of both atoms' shortest: La–O 4.2 per nm² at 2.40–2.46 Å, O–Ba 3.1 per nm² at 2.57–2.62 Å", "structure": {"cell_A": [[8.247, 5.831, 0.0], [-8.247, 5.831, 0.0], [0.0, 0.0, 53.76]], "symbols": "O Ba Sn O O O Ba Sn O O O Ba Sn O O O Ba Sn O O O Ba Sn O O O Ba Sn O O O Ba Sn O O O Ba Sn O O O Ba Sn O O O Ba Sn O O O Ba Sn O O O Ba Sn O O O Ba Sn O O O Ba Sn O O O Ba Sn O O O Ba Sn O O O Ba Sn O O O Ba Sn O O O Ba Sn O O O Ba Sn O O O Ba Sn O O O Ba Sn O O O Ba Sn O O O Ba Sn O O O Ba Sn O O O Ba Sn O O O Ba Sn O O O Ba Sn O O La O O O La La O O O La O La O O La La O O La O La O O O La La O O O La O La O O La La O O La O La O O O La La O O O La O La O O La La O O La O La O O O La La O O O La O La O O La La O O La O La O O O La La O O O La O La O O La La O O La O", "substrate_atoms": 140, "positions_from_the_learned_potential_A": [[6.19, 4.47, 7.04], [-4.12, 5.68, 8.05], [-2.06, 8.81, 8.29], [-4.12, 8.45, 8.19], [-2.06, 7.14, 9.49], [-2.07, 10.06, 9.86], [-4.13, 8.72, 11.17], [-2.06, 5.83, 11.12], [-4.12, 5.85, 11.12], [6.18, 4.37, 12.59], [-2.06, 7.29, 12.59], [-4.12, 5.83, 14.05], [-2.06, 8.75, 14.05], [4.12, 2.92, 14.05], [-2.06, 7.29, 15.51], [6.18, 4.37, 15.51], [4.12, 2.92, 16.96], [-2.06, 5.83, 16.96], [-4.12, 5.83, 16.96], [6.18, 4.37, 18.42], [-2.06, 7.29, 18.42], [-4.12, 5.83, 19.88], [-2.06, 8.75, 19.88], [4.12, 2.92, 19.88], [-2.06, 7.29, 21.34], [6.18, 4.37, 21.34], [-4.13, 8.71, 22.68], [-2.05, 5.82, 22.8], [-4.12, 5.86, 22.86], [-2.1, 10.06, 24.08], [-2.0, 7.07, 24.51], [-4.12, 5.74, 26.0], [-2.08, 8.78, 25.59], [-4.13, 8.46, 25.69], [6.06, 4.39, 26.96], [2.06, 4.47, 7.04], [0.0, 11.52, 8.05], [2.06, 2.97, 8.29], [0.0, 2.62, 8.19], [-6.18, 7.14, 9.49], [2.06, 4.23, 9.86], [-0.0, 2.89, 11.17], [-6.19, 5.83, 11.12], [-0.0, 0.02, 11.12], [2.06, 4.37, 12.59], [-6.18, 7.29, 12.59], [0.0, 0.0, 14.05], [2.06, 2.92, 14.05], [0.0, 2.92, 14.05], [2.06, 1.46, 15.51], [2.06, 4.37, 15.51], [0.0, 2.92, 16.96], [-6.18, 5.83, 16.96], [0.0, 0.0, 16.96], [2.06, 4.37, 18.42], [2.06, 1.46, 18.42], [0.0, 0.0, 19.88], [2.06, 2.92, 19.88], [0.0, 2.92, 19.88], [2.06, 1.46, 21.34], [2.06, 4.37, 21.34], [0.01, 2.9, 22.7], [-6.2, 5.82, 22.81], [-8.24, 5.83, 22.76], [2.09, 4.23, 24.07], [-6.25, 7.05, 24.52], [0.02, 11.54, 26.3], [2.06, 2.94, 25.58], [0.03, 2.7, 25.88], [2.13, 4.41, 26.92], [-6.18, 4.47, 7.04], [0.0, 5.68, 8.05], [2.06, 8.81, 8.29], [0.0, 8.45, 8.19], [2.06, 7.14, 9.49], [2.06, 10.06, 9.86], [-0.0, 8.72, 11.17], [2.06, 5.83, 11.12], [-0.0, 5.85, 11.12], [-6.18, 4.37, 12.59], [2.06, 7.29, 12.59], [0.0, 5.83, 14.05], [2.06, 8.75, 14.05], [0.0, 8.75, 14.05], [2.06, 7.29, 15.51], [-6.18, 4.37, 15.51], [0.0, 8.75, 16.96], [2.06, 5.83, 16.96], [0.0, 5.83, 16.96], [-6.18, 4.37, 18.42], [2.06, 7.29, 18.42], [0.0, 5.83, 19.88], [2.06, 8.75, 19.88], [0.0, 8.75, 19.88], [2.06, 7.29, 21.34], [-6.18, 4.37, 21.34], [-0.0, 8.74, 22.71], [2.04, 5.82, 22.78], [-0.0, 5.84, 22.78], [2.05, 10.05, 24.08], [1.96, 7.06, 24.5], [-0.03, 5.78, 26.14], [2.06, 8.76, 25.58], [-0.03, 8.59, 25.88], [2.14, 10.13, 26.98], [-2.06, 4.47, 7.04], [4.12, 5.68, 8.05], [-2.06, 2.97, 8.29], [4.12, 8.45, 8.19], [6.19, 7.14, 9.49], [-2.07, 4.23, 9.86], [4.12, 8.72, 11.17], [6.18, 5.83, 11.12], [4.12, 5.85, 11.12], [-2.06, 4.37, 12.59], [6.18, 7.29, 12.59], [4.12, 5.83, 14.05], [-2.06, 2.92, 14.05], [4.12, 8.75, 14.05], [-2.06, 1.46, 15.51], [-2.06, 4.37, 15.51], [-4.12, 2.92, 16.96], [6.18, 5.83, 16.96], [4.12, 5.83, 16.96], [-2.06, 4.37, 18.42], [-2.06, 1.46, 18.42], [4.12, 5.83, 19.88], [-2.06, 2.92, 19.88], [-4.12, 2.92, 19.88], [-2.06, 1.46, 21.34], [-2.06, 4.37, 21.34], [-4.12, 2.94, 22.68], [6.21, 5.82, 22.79], [4.12, 5.89, 22.88], [-2.03, 4.21, 24.07], [6.29, 7.04, 24.51], [4.11, 5.74, 25.67], [-2.04, 2.92, 25.56], [4.13, 8.45, 25.64], [-2.09, 4.33, 26.92], [3.76, 7.0, 46.72], [-6.04, 6.05, 46.63], [-2.05, 5.35, 46.72], [1.79, 8.32, 46.52], [-0.04, 6.7, 46.49], [-0.01, 0.79, 46.55], [-1.71, 8.23, 46.26], [2.25, 5.45, 46.33], [5.94, 5.99, 46.44], [-3.78, 6.9, 46.36], [-0.08, 2.54, 45.12], [2.28, 9.97, 45.01], [4.25, 8.36, 44.94], [3.95, 2.87, 44.8], [-2.17, 9.94, 44.81], [-2.05, 4.07, 44.78], [0.08, 11.15, 44.67], [-0.16, 5.62, 44.45], [1.83, 4.04, 44.52], [-3.95, 5.61, 44.45], [-0.3, 1.18, 42.92], [-1.85, 8.32, 42.91], [1.98, 8.74, 42.94], [5.86, 5.63, 42.78], [4.1, 7.34, 42.75], [-4.11, 7.39, 42.75], [2.37, 5.61, 42.71], [-1.99, 2.85, 42.62], [1.8, 2.45, 42.6], [0.24, 7.05, 42.56], [-4.25, 5.61, 41.12], [-1.82, 9.92, 41.04], [0.15, 11.5, 41.04], [-0.17, 5.29, 40.93], [2.04, 9.94, 40.83], [2.05, 4.12, 40.83], [-3.99, 8.76, 40.73], [3.94, 8.38, 40.62], [-2.34, 4.13, 40.62], [0.09, 8.44, 40.54], [-4.4, 7.02, 39.09], [2.28, 5.75, 39.04], [6.11, 5.34, 39.03], [1.73, 2.61, 38.92], [-0.02, 0.87, 38.88], [-0.03, 6.66, 38.88], [-1.77, 2.61, 38.84], [-6.14, 5.35, 38.73], [-2.32, 5.75, 38.71], [4.36, 7.02, 38.67], [-0.13, 8.44, 37.22], [2.31, 4.14, 37.14], [-3.97, 8.38, 37.13], [3.95, 8.75, 37.03], [-2.08, 4.11, 36.93], [-2.08, 9.94, 36.93], [0.13, 5.3, 36.83], [-0.18, 11.5, 36.72], [1.78, 9.91, 36.72], [4.21, 5.61, 36.63], [-0.27, 7.03, 35.18], [-1.84, 2.47, 35.14], [1.98, 2.88, 35.13], [-2.38, 5.61, 35.02], [-4.14, 7.35, 34.98], [4.11, 7.39, 34.97], [-5.89, 5.61, 34.94], [-2.02, 8.7, 34.82], [1.81, 8.3, 34.81], [0.24, 1.2, 34.77], [3.99, 5.61, 33.4], [-1.79, 4.09, 33.21], [0.16, 5.66, 33.31], [-0.21, 11.12, 33.18], [2.04, 4.12, 33.04], [2.03, 9.96, 33.0], [-4.0, 2.96, 32.99], [-4.3, 8.38, 32.9], [5.87, 4.16, 32.85], [0.12, 2.6, 32.78], [3.81, 7.08, 31.25], [-5.99, 5.78, 31.25], [-2.13, 5.41, 31.3], [1.71, 8.45, 31.2], [-0.02, 6.74, 31.03], [-0.05, 0.8, 30.96], [-1.76, 8.46, 31.07], [2.06, 5.4, 31.01], [5.88, 5.75, 30.95], [-3.93, 7.07, 30.8], [-0.16, 2.68, 29.64], [-5.88, 4.2, 29.34], [4.26, 8.48, 29.52], [3.88, 3.18, 29.62], [-2.16, 9.95, 29.3], [-2.14, 4.12, 29.25], [0.04, 10.94, 29.13], [-0.1, 5.68, 28.96], [1.67, 4.0, 29.19], [-4.05, 5.65, 28.91]], "relaxed_positions_A": [[6.19, 4.47, 7.04], [-4.12, 5.68, 8.05], [-2.06, 8.81, 8.29], [-4.12, 8.45, 8.19], [-2.06, 7.14, 9.49], [-2.07, 10.06, 9.86], [-4.13, 8.72, 11.17], [-2.06, 5.83, 11.12], [-4.12, 5.85, 11.12], [6.18, 4.37, 12.59], [-2.06, 7.29, 12.59], [-4.12, 5.83, 14.05], [-2.06, 8.75, 14.05], [4.12, 2.92, 14.05], [-2.06, 7.29, 15.51], [6.18, 4.37, 15.51], [4.12, 2.92, 16.96], [-2.06, 5.83, 16.96], [-4.12, 5.83, 16.96], [6.18, 4.37, 18.42], [-2.06, 7.29, 18.42], [-4.12, 5.83, 19.88], [-2.06, 8.75, 19.88], [4.12, 2.92, 19.88], [-2.06, 7.29, 21.34], [6.18, 4.37, 21.34], [-4.13, 8.7, 22.72], [-2.06, 5.83, 22.83], [-4.12, 5.87, 22.77], [-2.13, 10.05, 24.04], [-1.99, 7.09, 24.5], [-4.11, 5.78, 26.29], [-2.07, 8.81, 25.57], [-4.12, 8.5, 25.63], [6.06, 4.38, 26.94], [2.06, 4.47, 7.04], [0.0, 11.52, 8.05], [2.06, 2.97, 8.29], [0.0, 2.62, 8.19], [-6.18, 7.14, 9.49], [2.06, 4.23, 9.86], [-0.0, 2.89, 11.17], [-6.19, 5.83, 11.12], [-0.0, 0.02, 11.12], [2.06, 4.37, 12.59], [-6.18, 7.29, 12.59], [0.0, 0.0, 14.05], [2.06, 2.92, 14.05], [0.0, 2.92, 14.05], [2.06, 1.46, 15.51], [2.06, 4.37, 15.51], [0.0, 2.92, 16.96], [-6.18, 5.83, 16.96], [0.0, 0.0, 16.96], [2.06, 4.37, 18.42], [2.06, 1.46, 18.42], [0.0, 0.0, 19.88], [2.06, 2.92, 19.88], [0.0, 2.92, 19.88], [2.06, 1.46, 21.34], [2.06, 4.37, 21.34], [0.01, 2.89, 22.74], [-6.19, 5.83, 22.84], [-8.24, 5.83, 22.68], [2.11, 4.23, 24.05], [-6.24, 7.08, 24.49], [0.02, 11.57, 26.62], [2.06, 2.96, 25.56], [0.03, 2.75, 25.8], [2.14, 4.41, 26.9], [-6.18, 4.47, 7.04], [0.0, 5.68, 8.05], [2.06, 8.81, 8.29], [0.0, 8.45, 8.19], [2.06, 7.14, 9.49], [2.06, 10.06, 9.86], [-0.0, 8.72, 11.17], [2.06, 5.83, 11.12], [-0.0, 5.85, 11.12], [-6.18, 4.37, 12.59], [2.06, 7.29, 12.59], [0.0, 5.83, 14.05], [2.06, 8.75, 14.05], [0.0, 8.75, 14.05], [2.06, 7.29, 15.51], [-6.18, 4.37, 15.51], [0.0, 8.75, 16.96], [2.06, 5.83, 16.96], [0.0, 5.83, 16.96], [-6.18, 4.37, 18.42], [2.06, 7.29, 18.42], [0.0, 5.83, 19.88], [2.06, 8.75, 19.88], [0.0, 8.75, 19.88], [2.06, 7.29, 21.34], [-6.18, 4.37, 21.34], [-0.01, 8.74, 22.74], [2.03, 5.83, 22.8], [-0.01, 5.84, 22.71], [2.06, 10.03, 24.04], [1.95, 7.08, 24.48], [-0.03, 5.78, 26.28], [2.06, 8.78, 25.56], [-0.02, 8.63, 25.82], [2.13, 10.09, 27.0], [-2.06, 4.47, 7.04], [4.12, 5.68, 8.05], [-2.06, 2.97, 8.29], [4.12, 8.45, 8.19], [6.19, 7.14, 9.49], [-2.07, 4.23, 9.86], [4.12, 8.72, 11.17], [6.18, 5.83, 11.12], [4.12, 5.85, 11.12], [-2.06, 4.37, 12.59], [6.18, 7.29, 12.59], [4.12, 5.83, 14.05], [-2.06, 2.92, 14.05], [4.12, 8.75, 14.05], [-2.06, 1.46, 15.51], [-2.06, 4.37, 15.51], [-4.12, 2.92, 16.96], [6.18, 5.83, 16.96], [4.12, 5.83, 16.96], [-2.06, 4.37, 18.42], [-2.06, 1.46, 18.42], [4.12, 5.83, 19.88], [-2.06, 2.92, 19.88], [-4.12, 2.92, 19.88], [-2.06, 1.46, 21.34], [-2.06, 4.37, 21.34], [-4.12, 2.94, 22.71], [6.22, 5.83, 22.8], [4.12, 5.9, 22.84], [-2.03, 4.2, 24.03], [6.29, 7.06, 24.48], [4.11, 5.72, 25.68], [-2.04, 2.93, 25.54], [4.13, 8.44, 25.59], [-2.09, 4.3, 26.92], [3.74, 6.99, 46.8], [-6.06, 6.04, 46.71], [-2.07, 5.34, 46.8], [1.77, 8.3, 46.6], [-0.06, 6.69, 46.57], [-0.03, 0.78, 46.63], [-1.73, 8.22, 46.34], [2.22, 5.43, 46.41], [5.92, 5.97, 46.52], [-3.8, 6.89, 46.44], [-0.1, 2.53, 45.2], [2.25, 9.96, 45.09], [4.23, 8.34, 45.02], [3.93, 2.86, 44.88], [-2.19, 9.93, 44.89], [-2.08, 4.06, 44.86], [0.06, 11.14, 44.75], [-0.18, 5.61, 44.53], [1.81, 4.03, 44.6], [-3.97, 5.59, 44.53], [-0.32, 1.17, 43.0], [-1.87, 8.31, 42.99], [1.96, 8.73, 43.02], [5.84, 5.62, 42.86], [4.07, 7.32, 42.83], [-4.13, 7.38, 42.83], [2.35, 5.6, 42.79], [-2.01, 2.84, 42.7], [1.78, 2.44, 42.68], [0.22, 7.04, 42.64], [-4.27, 5.6, 41.2], [-1.84, 9.91, 41.12], [0.13, 11.49, 41.12], [-0.19, 5.28, 41.01], [2.02, 9.93, 40.91], [2.02, 4.1, 40.91], [-4.01, 8.74, 40.81], [3.92, 8.36, 40.7], [-2.36, 4.12, 40.7], [0.07, 8.42, 40.62], [-4.42, 7.01, 39.16], [2.26, 5.74, 39.12], [6.08, 5.33, 39.11], [1.71, 2.6, 39.0], [-0.04, 0.86, 38.96], [-0.05, 6.65, 38.96], [-1.79, 2.59, 38.92], [-6.16, 5.34, 38.81], [-2.34, 5.74, 38.79], [4.34, 7.01, 38.75], [-0.15, 8.43, 37.3], [2.29, 4.13, 37.22], [-3.99, 8.36, 37.21], [3.93, 8.74, 37.11], [-2.1, 4.1, 37.01], [-2.1, 9.93, 37.01], [0.11, 5.28, 36.91], [-0.21, 11.49, 36.8], [1.76, 9.9, 36.8], [4.19, 5.6, 36.71], [-0.3, 7.02, 35.26], [-1.86, 2.46, 35.21], [1.96, 2.86, 35.21], [-2.41, 5.59, 35.1], [-4.16, 7.34, 35.06], [4.09, 7.38, 35.05], [-5.92, 5.6, 35.02], [-2.04, 8.69, 34.9], [1.79, 8.29, 34.89], [0.22, 1.19, 34.85], [4.0, 5.6, 33.41], [-1.82, 4.08, 33.31], [0.13, 5.67, 33.31], [-0.2, 11.12, 33.19], [2.02, 4.1, 33.13], [2.01, 9.94, 33.11], [-4.01, 2.94, 33.02], [-4.33, 8.36, 32.91], [5.86, 4.13, 32.94], [0.08, 2.59, 32.8], [3.81, 7.06, 31.35], [-6.0, 5.73, 31.24], [-2.14, 5.37, 31.29], [1.71, 8.43, 31.23], [-0.02, 6.71, 31.1], [-0.05, 0.79, 31.06], [-1.79, 8.43, 31.09], [2.05, 5.37, 31.04], [5.89, 5.73, 30.96], [-3.93, 7.03, 30.86], [-0.12, 2.63, 29.57], [-5.89, 4.14, 29.44], [4.26, 8.48, 29.56], [3.89, 3.09, 29.55], [-2.18, 9.93, 29.37], [-2.12, 4.06, 29.31], [0.03, 10.91, 29.11], [-0.08, 5.67, 28.9], [1.69, 3.99, 29.23], [-4.05, 5.6, 28.87]], "largest_force_eV_per_A": 0.042}, "notes_on_the_results": {"warnings": ["BaSnO₃'s bare levels, and so the dipole, are those of its partly filled plane, and may be far from a real surface's. So may the line-up, where the crystals hardly bond."]}, "run_times": ["structure search with the learned potential PET-MAD and D3 (240 atoms): 829 s on 16 vCPUs (AMD EPYC).", "r²SCAN+rVV10 potentials and edges of a bulk crystal in our DFT code, 2 runs (5 to 40 atoms): 8 to 14 s each on 16 vCPUs (AMD EPYC).", "HSE06 band edges of a bulk crystal in our DFT code (5 atoms): 6 s on 16 vCPUs (AMD EPYC).", "HSE06 band edges of a bulk crystal in our DFT code (40 atoms): 18 s on 60 vCPUs (AMD EPYC).", "r²SCAN+rVV10 relaxation of a slab in our DFT code, 5 runs (100 to 240 atoms): 107 to 1,416 s each on 16 vCPUs (AMD EPYC).", "r²SCAN+rVV10 single point of a slab in our DFT code, 5 runs (100 to 240 atoms): 64 to 232 s each on 16 vCPUs (AMD EPYC, Intel Xeon)."]}